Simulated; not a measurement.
{"material": "F-43m AlAs(110) on Cmcm Ca₃VN₃(001)", "family": "junctions of semiconductors and insulators", "design": {"substrate": "Ca3VN3", "film": "AlAs", "fit": 1}, "method": "One abrupt interface between two stoichiometric slabs in vacuum, at 0 K, with the film strained to the substrate. Indices are on the axes of each space group's standard setting. Each crystal was relaxed beforehand in r²SCAN+rVV10 in VASP. The learned potential PET-MAD ranked its faces and endings, and with D3 chose the arrangement, and but for magnetic metals and some other magnets set the film's thinning and inner displacements and each slab's far face, which DFT holds as they are. r²SCAN+rVV10 in our DFT code (PAW, 480 eV, dipole correction) relaxed up to 6 Å on each side of the interface, and the same atoms of each slab alone, for up to three pairs of endings. The values are those of the pair with the highest work of separation less the cost of its two cuts, which is the potential's less what the bare slabs gain in DFT. Band edges are those of the unstrained bulk crystals in HSE06, plus any spin–orbit shift from r²SCAN in VASP, lined up by the atoms' potentials in each slab's middle, and followed to the interface along any field there.", "check_against_measurements": {"summary": "The valence offsets were compared with published measurements on 103 pairs, whatever face was measured, and the conduction offsets on 40, many of them derived from measured gaps. They were 0.91 and 0.93 eV off (root mean square). Half of the valence offsets were within 0.38 eV, but 19 missed by over 1 eV, and the worst by 3.9 eV. Sorted afterwards, those with a face that is said to be made neutral by a partly filled plane, or with a warning of a field, did no better than predicting no change, and those with a gap of over 6 eV were about 1.2 eV off. The work and the dipole are unchecked. About a fifth of the library was added after this comparison: most of its magnets, ordered alloys and semimetals, every crystal of over 24 atoms, and those with Pr, Nd or a noble gas.", "properties": {"valence offset": {"bar": "missed, with a mean error in a change of 0.92 eV, against a bar of 0.35 and 1.76 for predicting no change", "least_change_taken_as_resolved": "0.95 eV"}, "conduction offset": {"bar": "missed, with a mean error in a change of 0.70 eV, against a bar of 0.35 and 1.42 for predicting no change", "least_change_taken_as_resolved": "0.95 eV"}}}, "known_limit": "Our DFT code often warns that a k-mesh, which is shifted off Γ, lacks the crystal's symmetry. For 107 bulk crystals with that warning, the HSE06 gaps were within 0.1 eV of VASP's. Its effect on the slabs is untested.", "warnings": ["Nothing tests how far the two crystals would react in time, or whether this interface could be grown. Other faces, endings or oxygen contents can give very different values."], "caution": "Some of these results are doubtful; see the notes after them.", "substrate": {"formula": "Ca3VN3", "space_group": "Cmcm", "lattice_lengths_A": [8.495, 10.317, 5.046], "face": "(001)", "cells_in_the_ending": 1, "outer_planes_before_relaxing": "Ca₃VN₃, Ca₃VN₃ at 2.5 Å", "on_the_relaxed_bare_face": "each element's outermost atom lies at a depth of 0.0 Å for V, 0.0 Å for Ca and 0.1 Å for N", "hse06_gap_eV": 1.91, "r2scan_rvv10_gap_without_spin_orbit_coupling_eV": 1.05, "spin_orbit_coupling_included": false, "bare_ionisation_energy_eV": 4.07, "bare_electron_affinity_eV": 2.16}, "film": {"formula": "AlAs", "space_group": "F-43m", "lattice_lengths_A": [5.667, 5.667, 5.667], "face": "(110)", "cells_in_the_ending": 1, "outer_planes_before_relaxing": "AlAs, AlAs at 2.0 Å", "on_the_relaxed_bare_face": "each element's outermost atom lies at a depth of 0.0 Å for As and 0.7 Å for Al", "note": "The lattice lengths are the unstrained crystal's, and the bare levels the strained film's.", "hse06_gap_eV": 1.98, "r2scan_rvv10_gap_without_spin_orbit_coupling_eV": 1.76, "spin_orbit_coupling_included": true, "bare_ionisation_energy_eV": 5.68, "bare_electron_affinity_eV": 3.7}, "fit": "4 cells of AlAs(110) on 2 of Ca₃VN₃(001), with [1-12] along [1-10], in 87.7 Å² and 198 atoms; the film is strained by +0.6% and −4.1% in the plane and +1.6% along its normal", "values": {"valence_offset_eV": 0.16, "conduction_offset_eV": 0.24, "work_of_separation_J_per_m2": 1.39, "shortest_distance_across_A": 1.85, "interface_dipole_eV": 1.78, "alignment": "staggered (type II), with the lower conduction edge in Ca₃VN₃ and the higher valence edge in AlAs"}, "standard_errors": {}, "definitions": {"valence_offset_eV": "The film's valence edge less the substrate's.", "conduction_offset_eV": "The film's conduction edge less the substrate's.", "work_of_separation_J_per_m2": "The energy to part the interface into two relaxed slabs, with the film still strained.", "shortest_distance_across_A": "The shortest distance between an atom of the substrate and one of the film.", "interface_dipole_eV": "How far joining raises the film's levels against the substrate's, from where a common vacuum level puts them."}, "search": ["the learned potential PET-MAD, with D3's dispersion, relaxed 32 placings, and has a work of separation of 1.50 J/m² for this one", "Ca₃VN₃ ends, before relaxing and in one cell of its face, in Ca₃VN₃, Ca₃VN₃ at 2.5 Å", "AlAs ends, before relaxing and in one cell of its face, in AlAs, AlAs at 2.0 Å"], "other_endings": [], "bonding": "shortest distance across 1.85 Å (Al–N, the film's atom first); contacts within 1.17 times their covalent radii and 0.7 Å of both atoms' shortest: Al–N 3.4 per nm² at 1.85–1.89 Å, As–V 2.3 per nm² at 2.68–2.82 Å, As–Ca 9.1 per nm² at 2.88–3.36 Å, Al–Ca 2.3 per nm² at 2.98–3.13 Å", "structure": {"cell_A": [[6.682, 0.0, 0.0], [-2.565, 13.117, 0.0], [0.0, 0.0, 53.76]], "symbols": "Ca Ca Ca V N N N Ca Ca Ca V N N N Ca Ca Ca V N N N Ca Ca Ca V N N N Ca Ca Ca V N N N Ca Ca Ca V N N N Ca Ca Ca V N N N Ca Ca Ca V N N N Ca Ca Ca V N N N Ca Ca Ca V N N N Ca Ca Ca V N N N Ca Ca Ca V N N N Ca Ca Ca V N N N Ca Ca Ca V N N N Ca Ca Ca V N N N Ca Ca Ca V N N N Ca Ca Ca V N N N Ca Ca Ca V N N N Al As Al As Al As Al As Al As Al As Al As Al As Al As Al As Al As Al As Al As Al As Al As Al As Al As Al As Al As Al As Al As Al As Al As Al As Al As Al As Al As Al As Al As Al As Al As Al As Al As Al As Al As Al As", "substrate_atoms": 126, "positions_from_the_learned_potential_A": [[-0.47, 5.9, 7.4], [0.59, 2.57, 7.5], [2.99, 5.48, 7.5], [4.24, 2.01, 7.43], [5.64, 0.85, 7.54], [2.62, 1.21, 7.48], [4.72, 3.75, 7.49], [5.8, 0.73, 9.94], [4.77, 3.93, 9.91], [2.46, 1.13, 9.91], [1.12, 4.58, 9.88], [-0.28, 5.74, 9.88], [2.74, 5.37, 9.92], [0.66, 2.84, 9.92], [-0.42, 5.85, 12.4], [0.63, 2.64, 12.4], [2.93, 5.44, 12.4], [4.27, 1.99, 12.4], [5.67, 0.83, 12.4], [2.65, 1.19, 12.4], [4.74, 3.73, 12.4], [5.82, 0.71, 14.92], [4.77, 3.92, 14.92], [2.47, 1.12, 14.92], [1.13, 4.57, 14.92], [-0.27, 5.72, 14.92], [2.75, 5.36, 14.92], [0.66, 2.83, 14.92], [-0.42, 5.85, 17.44], [0.63, 2.64, 17.44], [2.93, 5.44, 17.44], [4.27, 1.99, 17.44], [5.67, 0.83, 17.44], [2.65, 1.19, 17.44], [4.74, 3.73, 17.44], [5.82, 0.71, 19.97], [4.77, 3.92, 19.97], [2.47, 1.12, 19.97], [1.13, 4.57, 19.97], [-0.27, 5.72, 19.97], [2.75, 5.36, 19.97], [0.66, 2.83, 19.97], [-0.42, 5.85, 22.49], [0.63, 2.64, 22.49], [2.93, 5.44, 22.49], [4.27, 1.99, 22.49], [5.67, 0.83, 22.49], [2.65, 1.19, 22.49], [4.74, 3.73, 22.49], [5.76, 0.84, 25.11], [4.63, 3.92, 24.98], [2.45, 1.06, 24.83], [1.06, 4.55, 25.06], [-0.33, 5.71, 25.05], [2.66, 5.4, 25.0], [0.69, 2.78, 25.13], [-0.71, 5.78, 27.75], [1.28, 2.63, 27.57], [2.76, 5.73, 27.36], [4.6, 2.28, 27.86], [6.15, 1.23, 28.02], [3.94, 1.97, 26.33], [4.44, 4.09, 28.15], [-1.75, 12.45, 7.4], [-0.69, 9.13, 7.5], [1.7, 12.04, 7.5], [2.96, 8.56, 7.43], [4.36, 7.41, 7.54], [1.33, 7.77, 7.48], [3.43, 10.31, 7.49], [4.52, 7.29, 9.94], [3.49, 10.49, 9.91], [1.18, 7.68, 9.91], [-0.16, 11.14, 9.88], [-1.56, 12.29, 9.88], [1.45, 11.92, 9.92], [-0.62, 9.4, 9.92], [-1.7, 12.41, 12.4], [-0.66, 9.19, 12.4], [1.65, 12.0, 12.4], [2.99, 8.54, 12.4], [4.39, 7.39, 12.4], [1.36, 7.75, 12.4], [3.45, 10.29, 12.4], [4.54, 7.27, 14.92], [3.49, 10.48, 14.92], [1.18, 7.68, 14.92], [-0.15, 11.13, 14.92], [-1.55, 12.28, 14.92], [1.47, 11.92, 14.92], [-0.62, 9.38, 14.92], [-1.7, 12.41, 17.44], [-0.66, 9.19, 17.44], [1.65, 12.0, 17.44], [2.99, 8.54, 17.44], [4.39, 7.39, 17.44], [1.36, 7.75, 17.44], [3.45, 10.29, 17.44], [4.54, 7.27, 19.97], [3.49, 10.48, 19.97], [1.18, 7.68, 19.97], [-0.15, 11.13, 19.97], [-1.55, 12.28, 19.97], [1.47, 11.92, 19.97], [-0.62, 9.38, 19.97], [-1.7, 12.41, 22.49], [-0.66, 9.19, 22.49], [1.65, 12.0, 22.49], [2.99, 8.54, 22.49], [4.39, 7.39, 22.49], [1.36, 7.75, 22.49], [3.45, 10.29, 22.49], [4.61, 7.31, 24.89], [3.46, 10.54, 24.88], [1.24, 7.6, 24.9], [-0.12, 11.15, 25.03], [-1.57, 12.28, 25.06], [1.48, 11.96, 25.11], [-0.46, 9.36, 24.95], [-1.91, 12.18, 27.5], [-0.45, 9.08, 27.3], [1.63, 11.79, 27.63], [3.36, 8.6, 27.94], [4.36, 7.41, 27.14], [1.63, 7.89, 27.95], [3.57, 10.12, 27.16], [-1.48, 10.42, 45.67], [3.37, 1.56, 46.36], [2.48, 0.85, 44.19], [-0.05, 11.51, 44.06], [-1.14, 10.66, 42.03], [3.52, 1.65, 42.08], [2.47, 0.84, 40.02], [-0.06, 11.51, 40.02], [-1.12, 10.68, 37.99], [3.54, 1.67, 37.99], [2.47, 0.84, 35.95], [-0.06, 11.51, 35.95], [-1.12, 10.64, 33.97], [3.55, 1.7, 33.91], [2.41, 0.79, 31.97], [0.02, 11.51, 32.01], [-0.82, 10.78, 29.87], [3.27, 1.4, 29.7], [5.45, 0.59, 45.67], [1.06, 4.84, 46.36], [0.17, 4.13, 44.19], [0.2, 1.67, 44.06], [5.8, 0.83, 42.03], [1.21, 4.93, 42.08], [0.16, 4.12, 40.02], [0.2, 1.67, 40.02], [5.81, 0.84, 37.99], [1.23, 4.95, 37.99], [0.16, 4.12, 35.95], [0.2, 1.67, 35.95], [5.82, 0.86, 33.91], [1.25, 4.96, 33.91], [0.25, 4.16, 31.85], [0.17, 1.72, 31.83], [5.79, 0.75, 29.84], [1.28, 4.89, 29.73], [3.14, 3.87, 45.67], [-1.25, 8.12, 46.36], [4.54, 7.41, 44.19], [4.57, 4.95, 44.06], [3.49, 4.1, 42.03], [-1.11, 8.21, 42.08], [4.53, 7.4, 40.02], [4.57, 4.95, 40.02], [3.5, 4.12, 37.99], [-1.09, 8.23, 37.99], [4.53, 7.4, 35.95], [4.57, 4.95, 35.95], [3.52, 4.13, 33.92], [-1.12, 8.2, 33.91], [4.43, 7.38, 31.92], [4.62, 4.92, 31.85], [3.61, 3.96, 29.85], [-1.3, 8.28, 29.91], [0.83, 7.14, 45.67], [3.12, 11.4, 46.36], [2.23, 10.68, 44.19], [2.26, 8.23, 44.06], [1.18, 7.38, 42.03], [3.26, 11.49, 42.08], [2.22, 10.68, 40.02], [2.26, 8.23, 40.02], [1.19, 7.4, 37.99], [3.28, 11.51, 37.99], [2.22, 10.68, 35.95], [2.26, 8.23, 35.95], [1.16, 7.41, 33.92], [3.34, 11.53, 33.97], [2.3, 10.71, 31.97], [2.17, 8.25, 31.84], [1.12, 7.48, 29.72], [3.38, 11.46, 29.96]], "relaxed_positions_A": [[-0.47, 5.9, 7.4], [0.59, 2.57, 7.5], [2.99, 5.48, 7.5], [4.24, 2.01, 7.43], [5.64, 0.85, 7.54], [2.62, 1.21, 7.48], [4.72, 3.75, 7.49], [5.8, 0.73, 9.94], [4.77, 3.93, 9.91], [2.46, 1.13, 9.91], [1.12, 4.58, 9.88], [-0.28, 5.74, 9.88], [2.74, 5.37, 9.92], [0.66, 2.84, 9.92], [-0.42, 5.85, 12.4], [0.63, 2.64, 12.4], [2.93, 5.44, 12.4], [4.27, 1.99, 12.4], [5.67, 0.83, 12.4], [2.65, 1.19, 12.4], [4.74, 3.73, 12.4], [5.82, 0.71, 14.92], [4.77, 3.92, 14.92], [2.47, 1.12, 14.92], [1.13, 4.57, 14.92], [-0.27, 5.72, 14.92], [2.75, 5.36, 14.92], [0.66, 2.83, 14.92], [-0.42, 5.85, 17.44], [0.63, 2.64, 17.44], [2.93, 5.44, 17.44], [4.27, 1.99, 17.44], [5.67, 0.83, 17.44], [2.65, 1.19, 17.44], [4.74, 3.73, 17.44], [5.82, 0.71, 19.97], [4.77, 3.92, 19.97], [2.47, 1.12, 19.97], [1.13, 4.57, 19.97], [-0.27, 5.72, 19.97], [2.75, 5.36, 19.97], [0.66, 2.83, 19.97], [-0.42, 5.85, 22.49], [0.63, 2.64, 22.49], [2.93, 5.44, 22.49], [4.27, 1.99, 22.49], [5.67, 0.83, 22.49], [2.65, 1.19, 22.49], [4.74, 3.73, 22.49], [5.85, 0.87, 25.22], [4.65, 3.97, 24.97], [2.52, 1.08, 24.89], [1.09, 4.57, 25.09], [-0.31, 5.72, 25.04], [2.67, 5.46, 25.02], [0.79, 2.8, 25.09], [-0.84, 5.64, 27.84], [1.09, 2.57, 27.7], [2.67, 5.71, 27.48], [4.6, 2.34, 27.75], [6.04, 0.98, 28.02], [4.11, 2.09, 26.15], [4.2, 4.1, 28.24], [-1.75, 12.45, 7.4], [-0.69, 9.13, 7.5], [1.7, 12.04, 7.5], [2.96, 8.56, 7.43], [4.36, 7.41, 7.54], [1.33, 7.77, 7.48], [3.43, 10.31, 7.49], [4.52, 7.29, 9.94], [3.49, 10.49, 9.91], [1.18, 7.68, 9.91], [-0.16, 11.14, 9.88], [-1.56, 12.29, 9.88], [1.45, 11.92, 9.92], [-0.62, 9.4, 9.92], [-1.7, 12.41, 12.4], [-0.66, 9.19, 12.4], [1.65, 12.0, 12.4], [2.99, 8.54, 12.4], [4.39, 7.39, 12.4], [1.36, 7.75, 12.4], [3.45, 10.29, 12.4], [4.54, 7.27, 14.92], [3.49, 10.48, 14.92], [1.18, 7.68, 14.92], [-0.15, 11.13, 14.92], [-1.55, 12.28, 14.92], [1.47, 11.92, 14.92], [-0.62, 9.38, 14.92], [-1.7, 12.41, 17.44], [-0.66, 9.19, 17.44], [1.65, 12.0, 17.44], [2.99, 8.54, 17.44], [4.39, 7.39, 17.44], [1.36, 7.75, 17.44], [3.45, 10.29, 17.44], [4.54, 7.27, 19.97], [3.49, 10.48, 19.97], [1.18, 7.68, 19.97], [-0.15, 11.13, 19.97], [-1.55, 12.28, 19.97], [1.47, 11.92, 19.97], [-0.62, 9.38, 19.97], [-1.7, 12.41, 22.49], [-0.66, 9.19, 22.49], [1.65, 12.0, 22.49], [2.99, 8.54, 22.49], [4.39, 7.39, 22.49], [1.36, 7.75, 22.49], [3.45, 10.29, 22.49], [4.61, 7.3, 24.96], [3.47, 10.55, 24.94], [1.25, 7.6, 24.91], [-0.11, 11.14, 25.07], [-1.53, 12.27, 25.13], [1.49, 11.95, 25.14], [-0.46, 9.35, 25.01], [-1.9, 12.13, 27.63], [-0.43, 9.04, 27.4], [1.65, 11.82, 27.72], [3.33, 8.6, 28.02], [4.32, 7.4, 27.22], [1.63, 7.88, 28.11], [3.49, 10.11, 27.21], [-1.58, 10.31, 45.78], [3.28, 1.45, 46.47], [2.39, 0.74, 44.3], [-0.15, 11.4, 44.16], [-1.23, 10.55, 42.14], [3.42, 1.54, 42.19], [2.37, 0.73, 40.13], [-0.15, 11.4, 40.13], [-1.22, 10.57, 38.1], [3.44, 1.56, 38.1], [2.37, 0.73, 36.06], [-0.15, 11.4, 36.06], [-1.21, 10.54, 34.06], [3.44, 1.58, 34.03], [2.36, 0.72, 32.01], [-0.05, 11.42, 32.14], [-0.92, 10.67, 30.03], [3.18, 1.3, 29.76], [5.36, 0.48, 45.78], [0.97, 4.73, 46.47], [0.07, 4.02, 44.3], [0.1, 1.56, 44.16], [5.7, 0.71, 42.14], [1.11, 4.82, 42.19], [0.06, 4.01, 40.13], [0.1, 1.56, 40.13], [5.72, 0.73, 38.1], [1.13, 4.84, 38.1], [0.06, 4.01, 36.06], [0.1, 1.56, 36.06], [5.73, 0.77, 33.98], [1.14, 4.84, 34.01], [0.1, 4.03, 31.94], [0.07, 1.59, 31.88], [5.65, 0.65, 29.84], [1.15, 4.82, 29.85], [3.05, 3.75, 45.78], [-1.35, 8.01, 46.47], [4.45, 7.3, 44.3], [4.47, 4.84, 44.16], [3.39, 3.99, 42.14], [-1.2, 8.1, 42.19], [4.43, 7.29, 40.13], [4.47, 4.84, 40.13], [3.4, 4.01, 38.1], [-1.18, 8.12, 38.1], [4.43, 7.29, 36.06], [4.47, 4.84, 36.06], [3.42, 4.01, 34.01], [-1.22, 8.09, 34.01], [4.34, 7.25, 32.0], [4.48, 4.79, 31.93], [3.45, 3.82, 29.91], [-1.37, 8.18, 29.98], [0.74, 7.03, 45.78], [3.03, 11.29, 46.47], [2.13, 10.57, 44.3], [2.16, 8.12, 44.16], [1.08, 7.27, 42.14], [3.17, 11.38, 42.19], [2.12, 10.57, 40.13], [2.16, 8.12, 40.13], [1.09, 7.29, 38.1], [3.19, 11.4, 38.1], [2.12, 10.57, 36.06], [2.16, 8.12, 36.06], [1.07, 7.29, 34.02], [3.24, 11.43, 34.1], [2.21, 10.61, 32.08], [2.08, 8.14, 31.95], [1.05, 7.38, 29.83], [3.32, 11.34, 30.1]], "largest_force_eV_per_A": 0.037}, "notes_on_the_results": {"warnings": ["The slab of Ca₃VN₃ carries a field, by which its levels are put 0.19 eV lower at the interface than in its middle. The values are less sure for that.", "Alone, the slab of Ca₃VN₃ has states deep in its gap, as a face that isn't fully reconstructed does. Its bare levels, the dipole and the work may therefore be far from a real surface's, and so may the line-up where the crystals hardly bond.", "The joined cell has rearranged, moving an atom of N in Ca₃VN₃ by 2.2 Å, and another search could end elsewhere.", "The crystals have begun to react or mix, and the values include that. These atoms have lost at least half of their shortest bonds to their own crystal, and are bonded to the other: 1 Ca of Ca₃VN₃ (from N to As)."]}, "run_times": ["structure search with the learned potential PET-MAD and D3 (198 atoms): 477 s on 16 vCPUs (AMD EPYC).", "r²SCAN+rVV10 potentials and edges of a bulk crystal in our DFT code, 2 runs (2 to 14 atoms): 4 to 5 s each on 16 vCPUs (AMD EPYC).", "HSE06 band edges of a bulk crystal in our DFT code, 2 runs (2 to 14 atoms): 6 to 10 s each on 16 vCPUs (AMD EPYC).", "r²SCAN+rVV10 relaxation of a slab in our DFT code, 2 runs (72 to 198 atoms): 134 to 3,027 s each on 16 vCPUs (Intel Xeon).", "r²SCAN+rVV10 single point of a slab in our DFT code, 2 runs (72 to 198 atoms): 47 to 575 s each on 16 vCPUs (Intel Xeon).", "r²SCAN+rVV10 relaxation of a slab in our DFT code (126 atoms): 1,153 s on 16 vCPUs (AMD EPYC).", "r²SCAN+rVV10 single point of a slab in our DFT code (126 atoms): 603 s on 16 vCPUs (Intel Xeon)."]}